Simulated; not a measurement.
{"series": "The ideal strength of C11b crystals in tension along [1 0 1]", "what_changes": "the crystal", "about": "These values are gathered from the members' own records, and the series may have further members that aren't given here. A pair of members is compared in the methods that have both. The methods disagree on it if two put it in opposite orders, each by more than any stated margin, and it's otherwise too close to tell if one is within that margin. Signs are counted likewise. A percentage is null where the mean size is within the margin. Agreement between methods doesn't show that they're right.", "quantities": [{"quantity": "the peak stress, in GPa", "methods_and_checks": ["The ideal strength is the first peak of the true stress against the engineering strain, along a path that keeps the cell's periodicity and the symmetry that the load leaves. It is an upper bound for a crystal with no defects, and real ones usually fail far below it. Each functional followed its own path in VASP 6.6.1 (a patched build). On the cases calculated so far, the main method missed its check against published measurements, most of them taken from abstracts or at second hand: the limit in tension should be at least the strength of the best whiskers, nanowires and sheets, and was 2.4 times that at the median of 31 axes. But it was over 10% below in 5, mostly fcc metals along [1 1 0], whose measurements are themselves doubtful. Over all, the order was right in 84% of the pairs whose measurements differ by over 30%."], "members": [{"member": "C11b MoSi2", "note": "In r²SCAN the path becomes unstable at about 11.8% strain and 35.7 GPa, which is 95% of its highest stress, by a soft phonon at q = (0.5, 0.5, 0). Beyond that the crystal would leave this path. It may fail there, or turn into a less symmetric form that carries more, which wasn't followed.", "r2SCAN": 37.5, "PBEsol": 36.4, "RPBE": 33.1}, {"member": "C11b WSi2", "note": "In r²SCAN the path becomes unstable at about 11.3% strain and 37.0 GPa, which is 95% of its highest stress, by a soft phonon at q = (0.5, 0.5, 0). Beyond that the crystal would leave this path. It may fail there, or turn into a less symmetric form that carries more, which wasn't followed.", "r2SCAN": 39.1, "PBEsol": 37.4, "RPBE": 34.2}], "agreement": {"margin": 0.2, "all methods": {"on_each_member's_sign": {"agree": 2, "disagree": 0}, "on_each_pair's_order": {"agree": 1, "disagree": 0}}, "PBEsol against r2SCAN": {"on_each_member's_sign": {"agree": 2, "disagree": 0}, "on_each_pair's_order": {"agree": 1, "disagree": 0}, "mean_difference": -1.4, "mean_absolute_difference_as_percent_of_the_mean_size": 3.7, "mean_absolute_difference_in_changes_between_members_as_percent_of_their_mean_size": 37.5}, "RPBE against r2SCAN": {"on_each_member's_sign": {"agree": 2, "disagree": 0}, "on_each_pair's_order": {"agree": 1, "disagree": 0}, "mean_difference": -4.65, "mean_absolute_difference_as_percent_of_the_mean_size": 12.1, "mean_absolute_difference_in_changes_between_members_as_percent_of_their_mean_size": 31.2}}}, {"quantity": "the strain at the peak, in per cent", "methods_and_checks": ["The ideal strength is the first peak of the true stress against the engineering strain, along a path that keeps the cell's periodicity and the symmetry that the load leaves. It is an upper bound for a crystal with no defects, and real ones usually fail far below it. Each functional followed its own path in VASP 6.6.1 (a patched build). On the cases calculated so far, the main method missed its check against published measurements, most of them taken from abstracts or at second hand: the limit in tension should be at least the strength of the best whiskers, nanowires and sheets, and was 2.4 times that at the median of 31 axes. But it was over 10% below in 5, mostly fcc metals along [1 1 0], whose measurements are themselves doubtful. Over all, the order was right in 84% of the pairs whose measurements differ by over 30%."], "members": [{"member": "C11b MoSi2", "note": "In r²SCAN the path becomes unstable at about 11.8% strain and 35.7 GPa, which is 95% of its highest stress, by a soft phonon at q = (0.5, 0.5, 0). Beyond that the crystal would leave this path. It may fail there, or turn into a less symmetric form that carries more, which wasn't followed.", "r2SCAN": 15.0, "PBEsol": 15.0, "RPBE": 15.0}, {"member": "C11b WSi2", "note": "In r²SCAN the path becomes unstable at about 11.3% strain and 37.0 GPa, which is 95% of its highest stress, by a soft phonon at q = (0.5, 0.5, 0). Beyond that the crystal would leave this path. It may fail there, or turn into a less symmetric form that carries more, which wasn't followed.", "r2SCAN": 15.0, "PBEsol": 15.0, "RPBE": 15.0}], "agreement": {"margin": 2.0, "all methods": {"on_each_member's_sign": {"agree": 2, "disagree": 0}, "on_each_pair's_order": {"agree": 0, "disagree": 0, "too_close_to_tell": 1}}, "PBEsol against r2SCAN": {"on_each_member's_sign": {"agree": 2, "disagree": 0}, "on_each_pair's_order": {"agree": 0, "disagree": 0, "too_close_to_tell": 1}, "mean_difference": 0.0, "mean_absolute_difference_as_percent_of_the_mean_size": 0.0, "mean_absolute_difference_in_changes_between_members_as_percent_of_their_mean_size": null}, "RPBE against r2SCAN": {"on_each_member's_sign": {"agree": 2, "disagree": 0}, "on_each_pair's_order": {"agree": 0, "disagree": 0, "too_close_to_tell": 1}, "mean_difference": 0.0, "mean_absolute_difference_as_percent_of_the_mean_size": 0.0, "mean_absolute_difference_in_changes_between_members_as_percent_of_their_mean_size": null}}}]}